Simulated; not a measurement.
{"material": "amorphous Si₁₃Ge₁₀Sb₁₀Te₃₄.₈S₃₂.₂", "family": "chalcogenide glasses", "design": {"Ge": 10, "As": 0, "Sb": 10, "Si": 13, "Ga": 0, "chalcogens": {"Te": 52, "S": 48}}, "nominal_atomic_percent": {"Si": 13, "Ge": 10, "Sb": 10, "Te": 34.84, "S": 32.16}, "method": "One small cell of this glass, which a learned potential quenched from the melt. r²SCAN-D3 in the DFT code relaxed the atoms without spin, in a cell whose volume the potential had set, and HSE06 was run on the result. A gap lies between a cell's highest filled and lowest empty levels at Γ. The gap without tail states leaves about four orbitals per hundred atoms out of each band. The formation energy is from the elements' crystals, with no correction. The quench is many orders of magnitude faster than any real melt's, and the glass has no hydrogen or pores, so a deposited film may be denser or lighter. This composition may crystallise or unmix when it is really melted. In tests r²SCAN-D3 lowered the potential's resting cells by 20 to 75 meV/atom, so the potential's structures are approximate.", "check_against_measurements": "None of these values has been checked against measurements.", "atoms_in_the_cell": {"Ge": 8, "S": 26, "Sb": 8, "Si": 11, "Te": 28}, "shows_crystalline_order": false, "formation_energy_ev_per_atom": -0.239, "r2scan_gap_ev": 0.999, "r2scan_gap_without_tail_states_ev": 1.547, "hse06_gap_ev": 1.383, "hse06_gap_without_tail_states_ev": 1.949, "relaxation": {"converged": true, "steps": 21, "energy_change_ev": -3.181, "largest_force_left_ev_per_angstrom": 0.039}, "structure_from_the_learned_potential": {"cubic_cell_side_angstrom": 13.85, "positions_angstrom": {"Ge": [[10.057, 9.9, 4.872], [12.015, 11.485, 12.581], [8.337, 7.763, 1.694], [13.654, 11.926, 10.626], [12.136, 3.176, 2.288], [11.921, 8.276, 2.265], [2.774, 11.723, 5.517], [0.038, 4.189, 0.722]], "S": [[1.978, 12.269, 11.28], [2.287, 3.309, 7.688], [9.311, 3.269, 8.192], [0.013, 3.708, 12.328], [12.066, 1.676, 7.029], [11.148, 1.376, 10.623], [13.485, 0.518, 12.94], [13.074, 11.408, 0.801], [2.238, 13.333, 0.741], [7.904, 6.027, 6.48], [4.374, 5.924, 6.563], [1.472, 8.919, 12.606], [0.491, 6.444, 0.768], [13.34, 13.112, 8.748], [2.874, 1.653, 11.739], [12.482, 5.14, 7.791], [10.714, 4.309, 5.209], [5.928, 3.237, 7.51], [10.708, 4.852, 11.075], [10.092, 7.881, 8.408], [13.587, 6.702, 11.031], [11.751, 9.203, 12.386], [13.741, 9.917, 9.581], [8.053, 9.459, 5.836], [2.135, 3.264, 0.995], [8.1, 2.84, 11.327]], "Sb": [[13.217, 1.667, 9.255], [1.19, 2.427, 5.614], [4.899, 6.49, 0.803], [10.181, 13.505, 1.656], [1.582, 8.869, 3.749], [8.97, 4.585, 12.853], [9.219, 9.09, 10.392], [8.504, 13.404, 10.509]], "Si": [[6.178, 5.358, 7.576], [13.569, 8.803, 11.346], [2.056, 3.361, 12.731], [1.716, 0.044, 12.582], [1.17, 6.805, 12.619], [12.384, 5.566, 5.677], [8.266, 7.966, 7.352], [9.922, 3.077, 10.233], [4.05, 3.787, 6.615], [11.156, 3.566, 7.179], [0.101, 13.333, 0.928]], "Te": [[6.328, 7.219, 3.358], [3.286, 9.215, 5.952], [10.36, 6.13, 1.84], [9.382, 12.196, 12.985], [9.893, 11.446, 9.058], [12.128, 8.057, 5.095], [5.464, 13.131, 7.786], [6.526, 8.765, 9.065], [7.042, 7.744, 13.266], [6.417, 6.099, 9.975], [6.131, 3.872, 0.971], [10.34, 2.351, 0.508], [5.878, 12.298, 10.377], [3.365, 9.576, 1.557], [0.625, 5.0, 4.381], [7.491, 0.085, 2.348], [3.247, 5.459, 11.934], [9.613, 10.034, 2.233], [8.144, 1.509, 4.583], [4.527, 12.867, 3.964], [3.738, 2.573, 4.426], [8.642, 13.235, 6.394], [0.549, 11.486, 4.19], [2.672, 13.094, 7.725], [13.274, 0.783, 2.994], [7.191, 4.409, 3.432], [11.007, 12.298, 5.289], [5.522, 10.404, 3.021]]}}, "structure_relaxed_by_dft": {"cubic_cell_side_angstrom": 13.85, "positions_angstrom": {"Ge": [[9.955, 9.072, 5.267], [11.777, 11.9, 12.566], [8.467, 7.718, 1.735], [13.564, 12.038, 10.666], [11.939, 3.034, 2.267], [12.038, 8.35, 1.993], [2.992, 11.302, 5.218], [13.77, 4.013, 0.686]], "S": [[1.943, 12.521, 11.039], [2.444, 2.805, 7.77], [9.593, 4.199, 8.385], [0.052, 3.841, 12.23], [12.199, 2.149, 7.067], [10.645, 1.452, 10.33], [13.634, 0.712, 12.87], [13.215, 11.501, 0.582], [2.382, 13.424, 0.593], [7.664, 6.192, 6.479], [4.23, 5.633, 6.874], [1.214, 8.964, 12.866], [0.228, 6.308, 0.826], [13.04, 13.177, 8.743], [2.997, 1.868, 11.69], [12.918, 5.56, 7.669], [10.872, 4.755, 5.289], [6.134, 3.113, 7.588], [10.675, 4.854, 11.651], [9.823, 7.99, 8.486], [13.403, 6.841, 11.086], [11.559, 9.503, 12.323], [13.842, 10.0, 9.666], [7.755, 9.683, 6.081], [2.078, 3.287, 0.974], [7.843, 3.15, 11.173]], "Sb": [[12.926, 1.651, 9.398], [1.418, 2.055, 5.591], [4.822, 6.624, 0.829], [9.545, 13.558, 1.318], [1.903, 8.819, 2.962], [8.724, 4.367, 13.222], [8.974, 9.129, 10.501], [7.88, 13.4, 10.893]], "Si": [[6.163, 5.248, 7.68], [13.42, 8.942, 11.435], [2.082, 3.492, 12.732], [1.835, 0.216, 12.482], [0.908, 6.853, 12.731], [12.8, 5.705, 5.515], [7.956, 8.109, 7.427], [9.819, 3.42, 10.367], [4.169, 3.48, 6.755], [11.39, 4.121, 7.258], [0.234, 13.406, 0.804]], "Te": [[6.436, 7.004, 3.33], [3.422, 8.746, 5.314], [10.465, 6.102, 1.726], [7.724, 12.237, 13.432], [9.587, 11.616, 9.481], [13.004, 8.06, 4.674], [5.36, 12.351, 7.861], [6.201, 8.619, 9.226], [7.111, 7.608, 13.309], [6.576, 5.97, 10.063], [5.786, 3.762, 0.677], [10.5, 2.074, 0.086], [5.356, 12.204, 10.666], [3.996, 9.804, 1.055], [0.882, 4.612, 4.361], [7.511, 0.902, 2.858], [3.123, 5.734, 11.999], [9.674, 9.88, 2.602], [9.361, 1.441, 4.829], [4.971, 12.617, 4.123], [4.001, 2.421, 4.487], [9.181, 13.078, 6.417], [0.889, 11.368, 3.695], [2.63, 12.615, 7.419], [13.248, 0.735, 2.869], [7.11, 4.224, 3.055], [11.237, 11.453, 5.607], [6.049, 10.485, 2.763]]}}, "run_times": ["a learned potential's quench at 0.5 K/ps in LAMMPS, 4 melts to a run, 4 runs (399 to 401 atoms): 6,942 to 7,009 s each on 4 vCPUs (AMD EPYC).", "a learned potential's quench of 6 small cells in LAMMPS (80 atoms): 204 s on 4 vCPUs (AMD EPYC).", "r²SCAN-D3 relaxation, 6 runs (79 to 81 atoms): 188 to 677 s each on 16 vCPUs (AMD EPYC, Intel Xeon).", "r²SCAN-D3 single point, 6 runs (79 to 81 atoms): 18 to 55 s each on 16 vCPUs (Intel Xeon).", "HSE06 single point, 6 runs (79 to 81 atoms): 104 to 221 s each on 16 vCPUs (AMD EPYC, Intel Xeon)."]}